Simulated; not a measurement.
{"material": "Fd-3m CoCr₂O₄(100) on P4/nmm NdOCl(001)", "family": "junctions of semiconductors and insulators", "design": {"substrate": "NdOCl", "film": "CoCr2O4", "fit": 1}, "method": "One abrupt interface between two stoichiometric slabs in vacuum, at 0 K, with the film strained to the substrate. Indices are on the axes of each space group's standard setting. Each crystal was relaxed beforehand in r²SCAN+rVV10 in VASP. The learned potential PET-MAD ranked its faces and endings, and with D3 chose the arrangement, and but for magnetic metals and some other magnets set the film's thinning and inner displacements and each slab's far face, which DFT holds as they are. r²SCAN+rVV10 in our DFT code (PAW, 480 eV, dipole correction) relaxed up to 6 Å on each side of the interface, and the same atoms of each slab alone, for up to three pairs of endings. The values are those of the pair with the highest work of separation less the cost of its two cuts, which is the potential's less what the bare slabs gain in DFT. Band edges are those of the unstrained bulk crystals in HSE06, plus any spin–orbit shift from r²SCAN in VASP, lined up by the atoms' potentials in each slab's middle, and followed to the interface along any field there.", "check_against_measurements": {"summary": "The valence offsets were compared with published measurements on 103 pairs, whatever face was measured, and the conduction offsets on 40, many of them derived from measured gaps. They were 0.91 and 0.93 eV off (root mean square). Half of the valence offsets were within 0.38 eV, but 19 missed by over 1 eV, and the worst by 3.9 eV. Sorted afterwards, those with a face that is said to be made neutral by a partly filled plane, or with a warning of a field, did no better than predicting no change, and those with a gap of over 6 eV were about 1.2 eV off. The work and the dipole are unchecked. About a fifth of the library was added after this comparison: most of its magnets, ordered alloys and semimetals, every crystal of over 24 atoms, and those with Pr, Nd or a noble gas.", "properties": {"valence offset": {"bar": "missed, with a mean error in a change of 0.92 eV, against a bar of 0.35 and 1.76 for predicting no change", "least_change_taken_as_resolved": "0.95 eV"}, "conduction offset": {"bar": "missed, with a mean error in a change of 0.70 eV, against a bar of 0.35 and 1.42 for predicting no change", "least_change_taken_as_resolved": "0.95 eV"}}}, "known_limit": "Our DFT code often warns that a k-mesh, which is shifted off Γ, lacks the crystal's symmetry. For 107 bulk crystals with that warning, the HSE06 gaps were within 0.1 eV of VASP's. Its effect on the slabs is untested.", "warnings": ["HSE06 can miss a magnet's gap by over 1 eV. It makes those of iron(III)'s and chromium(III)'s oxides too wide, and those of manganese(II)'s compounds too narrow.", "The 4f electrons of Nd are held in the core, as for a trivalent atom, by pslibrary's PAW files with an added f projector that was set by agreement with VASP.", "In real NdOCl, 4f levels can lie inside this gap, which may then be narrower by half an eV or more, and neither code has them.", "Nothing tests how far the two crystals would react in time, or whether this interface could be grown. Other faces, endings or oxygen contents can give very different values."], "caution": "Some of these results are doubtful; see the notes after them.", "substrate": {"formula": "NdOCl", "space_group": "P4/nmm", "lattice_lengths_A": [4.031, 4.031, 6.765], "face": "(001)", "cells_in_the_ending": 1, "outer_planes_before_relaxing": "Cl, Nd at 1.3 Å, O₂ at 2.5 Å", "on_the_relaxed_bare_face": "each element's outermost atom lies at a depth of 0.0 Å for Cl, 1.4 Å for Nd and 2.6 Å for O", "hse06_gap_eV": 5.94, "r2scan_rvv10_gap_without_spin_orbit_coupling_eV": 5.06, "spin_orbit_coupling_included": true, "bare_ionisation_energy_eV": 8.0, "bare_electron_affinity_eV": 2.06}, "film": {"formula": "CoCr2O4", "space_group": "Fd-3m", "lattice_lengths_A": [8.302, 8.302, 8.302], "face": "(100)", "cells_in_the_ending": 1, "outer_planes_before_relaxing": "CrO₂, Co at 1.1 Å, Cr₂O₄ at 2.2 Å (the cut goes through a plane of Cr₂O₄, and leaves it partly filled, with CrO₂)", "on_the_relaxed_bare_face": "each element's outermost atom lies at a depth of 0.0 Å for O, 0.7 Å for Cr and 1.0 Å for Co", "note": "The lattice lengths are the unstrained crystal's, and the bare levels the strained film's.", "hse06_gap_eV": 3.85, "r2scan_rvv10_gap_without_spin_orbit_coupling_eV": 1.65, "spin_orbit_coupling_included": false, "bare_ionisation_energy_eV": 7.49, "bare_electron_affinity_eV": 3.64}, "fit": "1 cell of CoCr₂O₄(100) on 2 of NdOCl(001), with [01-1] along [110], in 32.5 Å² and 99 atoms; the film is strained by −2.9% and −2.9% in the plane and +3.6% along its normal", "values": {"valence_offset_eV": 0.72, "conduction_offset_eV": -1.37, "work_of_separation_J_per_m2": 1.4, "shortest_distance_across_A": 2.32, "interface_dipole_eV": 0.21, "alignment": "straddling (type I), with the lower conduction edge in CoCr₂O₄ and the higher valence edge in CoCr₂O₄"}, "standard_errors": {"valence_offset_eV": 0.01, "conduction_offset_eV": 0.01, "interface_dipole_eV": 0.01}, "definitions": {"valence_offset_eV": "The film's valence edge less the substrate's.", "conduction_offset_eV": "The film's conduction edge less the substrate's.", "work_of_separation_J_per_m2": "The energy to part the interface into two relaxed slabs, with the film still strained.", "shortest_distance_across_A": "The shortest distance between an atom of the substrate and one of the film.", "interface_dipole_eV": "How far joining raises the film's levels against the substrate's, from where a common vacuum level puts them.", "standard_errors": "Rough allowances for tied endings, a field in a slab, charge in r²SCAN's bands or a semimetal's gap on the k-mesh. They aren't statistical, and leave out the method's own error."}, "search": ["the learned potential PET-MAD, with D3's dispersion, relaxed 32 placings of 2 pairs of endings, and has a work of separation of 1.19 J/m² for this one", "NdOCl ends, before relaxing and in one cell of its face, in Cl, Nd at 1.3 Å, O₂ at 2.5 Å", "CoCr₂O₄ ends, before relaxing and in one cell of its face, in CrO₂, Co at 1.1 Å, Cr₂O₄ at 2.2 Å (the cut goes through a plane of Cr₂O₄, and leaves it partly filled, with CrO₂)", "the potential has no spin, and was given La in place of Nd, Zn in place of Co and Ga in place of Cr"], "other_endings": ["in the same DFT with CoCr₂O₄ ending in another arrangement of the same planes, which ranks 0.04 J/m² behind: valence offset +0.69 eV, conduction offset −1.39 eV, dipole +0.18 eV and work of separation 1.39 J/m², with a bare ionisation energy of 7.49 eV for CoCr₂O₄ and Cr–Cl nearest across (its joined cell's furthest atom, of Cr, moved 1.27 Å; less sure, for states deep in a bare slab's gap, a rearranged joined cell and a rearranged bare slab)", "another pair of endings ties with the first, in this ranking or in the potential's alone, so its values could have come first"], "bonding": "shortest distance across 2.32 Å (Cr–Cl, the film's atom first); contacts within 1.17 times their covalent radii and 0.7 Å of both atoms' shortest: Cr–Cl 6.2 per nm² at 2.32–2.61 Å, O–Nd 6.2 per nm² at 2.36–2.47 Å, Co–Cl 3.1 per nm² at 2.59 Å", "magnetism": ["bulk CoCr₂O₄ is ferrimagnetic, with 2.6 µB on Co (opposed) and 2.8 µB on Cr and 3.0 µB for each formula unit, which came lowest from 7 collinear starts in VASP's r²SCAN before it was relaxed, by 5 meV for each magnetic atom; longer and non-collinear orders weren't tried, and the real crystal's may differ", "in our DFT code's spheres, which differ from VASP's, its magnetic atoms nearest the interface have 2.2 µB on Co and 2.1 µB on Cr, against 2.2 µB on Co and 2.0 µB on Cr at the bare face; inside the slab they have 2.4 µB on Cr and 2.4 µB on Co", "with spins started as in the bulk, the joined cell has 27.0 µB, and its parts 27.0"], "moments_of_the_structures_atoms_bohr_magnetons": [0.0, -0.0, 0.0, 0.0, -0.0, 0.0, -0.0, -0.0, 0.0, 0.0, 0.0, -0.0, -0.0, 0.0, -0.0, 0.0, 0.0, -0.01, 0.0, 0.0, 0.0, 0.0, 0.0, 0.0, -0.0, 0.0, 0.0, 0.0, -0.0, 0.0, -0.0, 0.0, -0.0, -0.0, 0.0, -0.01, -0.11, -0.2, 2.04, -2.32, -0.0, -0.04, 2.4, 2.3, -0.03, -0.02, -2.35, -0.04, -0.03, 2.34, 2.36, -0.03, -0.03, -2.36, -0.03, -0.04, 2.37, 2.37, -0.03, -0.03, -2.36, -0.03, -0.03, 2.37, 2.37, -0.03, -0.03, -2.36, -0.03, -0.03, 2.37, 2.37, -0.03, -0.03, -2.36, -0.03, -0.03, 2.36, 2.36, -0.03, -0.03, -2.37, -0.03, -0.03, 2.38, 2.36, -0.04, -0.03, -2.28, -0.04, -0.05, 2.36, 2.4, -0.04, -0.04, -2.24, 2.11, -0.01, -0.08], "structure": {"cell_A": [[4.031, 4.031, 0.0], [-4.031, 4.031, 0.0], [0.0, 0.0, 53.76]], "symbols": "Cl Nd O O Nd Cl Cl Nd O O Nd Cl Cl Nd O O Nd Cl Cl Nd O O Nd Cl Cl Nd O O Nd Cl Cl Nd O O Nd Cl O O Cr Co O O Cr Cr O O Co O O Cr Cr O O Co O O Cr Cr O O Co O O Cr Cr O O Co O O Cr Cr O O Co O O Cr Cr O O Co O O Cr Cr O O Co O O Cr Cr O O Co Cr O O", "substrate_atoms": 36, "positions_from_the_learned_potential_A": [[-2.02, 4.03, 6.87], [0.0, 2.02, 8.31], [-4.03, 4.03, 9.56], [-2.01, 6.05, 9.55], [-2.01, 4.03, 10.79], [0.0, 2.02, 12.19], [-2.02, 4.03, 13.92], [0.0, 2.02, 15.25], [0.0, 0.0, 16.43], [2.02, 2.02, 16.43], [-2.02, 4.03, 17.62], [0.0, 2.02, 18.95], [-2.02, 4.03, 20.68], [-0.0, 2.01, 22.12], [4.02, 4.03, 23.37], [2.03, 2.03, 23.33], [-2.0, 4.04, 24.56], [-0.07, 2.18, 25.94], [2.02, 4.03, 6.87], [0.0, 6.05, 8.31], [0.0, 4.03, 9.56], [-2.01, 2.02, 9.55], [2.02, 4.03, 10.79], [0.0, 6.05, 12.19], [2.02, 4.03, 13.92], [0.0, 6.05, 15.25], [0.0, 4.03, 16.43], [-2.02, 2.02, 16.43], [2.02, 4.03, 17.62], [0.0, 6.05, 18.95], [2.02, 4.03, 20.68], [0.0, 6.05, 22.1], [0.02, 4.04, 23.32], [2.01, 6.03, 23.33], [2.01, 4.03, 24.63], [0.06, 5.9, 26.05], [0.94, 5.63, 46.35], [2.02, 2.46, 46.89], [1.52, 3.97, 46.27], [-1.01, 5.57, 45.59], [-0.24, 2.27, 44.62], [2.08, 4.34, 44.45], [-2.18, 2.31, 44.61], [-0.05, 0.44, 44.22], [-0.03, 6.54, 44.16], [-2.16, 4.29, 44.47], [0.88, 3.23, 43.31], [0.08, 0.31, 42.3], [-2.11, 2.43, 42.41], [-2.0, 4.33, 42.24], [-0.01, 6.38, 42.22], [-0.08, 4.42, 42.11], [2.06, 2.25, 42.11], [-1.08, 1.38, 41.16], [-0.1, 6.31, 40.21], [-1.96, 4.41, 40.21], [2.0, 2.33, 40.09], [-0.02, 4.35, 40.08], [0.06, 2.39, 39.96], [1.92, 4.29, 39.96], [-3.04, 3.34, 39.01], [0.04, 4.27, 38.06], [1.94, 2.41, 38.06], [2.0, 4.35, 37.93], [-0.02, 2.33, 37.93], [-0.07, 0.4, 37.8], [-1.98, 2.26, 37.8], [-1.03, 5.36, 36.86], [-0.1, 2.28, 35.91], [2.07, 4.41, 35.91], [-2.03, 2.33, 35.78], [-0.02, 0.32, 35.78], [0.06, 6.42, 35.66], [-2.11, 4.29, 35.65], [0.99, 3.34, 34.71], [0.04, 0.24, 33.76], [-2.09, 2.41, 33.76], [-2.03, 4.35, 33.63], [-0.02, 6.37, 33.63], [-0.07, 4.43, 33.5], [2.05, 2.26, 33.5], [-1.08, 1.27, 32.58], [-0.09, 6.29, 31.61], [-1.94, 4.42, 31.6], [2.0, 2.35, 31.48], [0.01, 4.36, 31.52], [0.03, 2.4, 31.42], [1.91, 4.26, 31.3], [-2.96, 3.25, 30.43], [-0.0, 4.21, 29.36], [1.83, 2.36, 29.44], [1.9, 4.31, 29.08], [-0.14, 2.27, 29.53], [-0.06, 0.35, 29.24], [-1.96, 2.17, 29.18], [-1.31, 5.11, 28.29], [-3.96, 4.04, 27.4], [2.32, 3.96, 27.22], [-2.25, 4.19, 26.97]], "relaxed_positions_A": [[-2.02, 4.03, 6.87], [0.0, 2.02, 8.31], [-4.03, 4.03, 9.56], [-2.01, 6.05, 9.55], [-2.01, 4.03, 10.79], [0.0, 2.02, 12.19], [-2.02, 4.03, 13.92], [0.0, 2.02, 15.25], [0.0, 0.0, 16.43], [2.02, 2.02, 16.43], [-2.02, 4.03, 17.62], [0.0, 2.02, 18.95], [-2.02, 4.03, 20.68], [0.04, 1.98, 22.07], [4.06, 3.99, 23.3], [2.05, 1.98, 23.28], [-1.96, 3.98, 24.41], [-0.08, 2.52, 26.2], [2.02, 4.03, 6.87], [0.0, 6.05, 8.31], [0.0, 4.03, 9.56], [-2.01, 2.02, 9.55], [2.02, 4.03, 10.79], [0.0, 6.05, 12.19], [2.02, 4.03, 13.92], [0.0, 6.05, 15.25], [0.0, 4.03, 16.43], [-2.02, 2.02, 16.43], [2.02, 4.03, 17.62], [0.0, 6.05, 18.95], [2.02, 4.03, 20.68], [0.04, 6.01, 22.07], [0.06, 3.99, 23.24], [2.06, 5.99, 23.27], [2.07, 3.97, 24.51], [0.1, 5.79, 25.79], [0.84, 5.65, 45.84], [1.93, 2.48, 46.38], [1.43, 3.99, 45.77], [-1.11, 5.59, 45.08], [-0.34, 2.29, 44.12], [1.98, 4.36, 43.94], [-2.27, 2.33, 44.11], [-0.14, 0.46, 43.71], [-0.12, 6.56, 43.66], [-2.25, 4.31, 43.96], [0.78, 3.25, 42.81], [-0.01, 0.33, 41.8], [-2.21, 2.45, 41.9], [-2.1, 4.35, 41.74], [-0.11, 6.4, 41.72], [-0.18, 4.44, 41.6], [1.96, 2.27, 41.6], [-1.17, 1.4, 40.65], [-0.19, 6.33, 39.71], [-2.05, 4.43, 39.71], [1.9, 2.35, 39.58], [-0.11, 4.37, 39.58], [-0.04, 2.41, 39.45], [1.82, 4.31, 39.45], [-3.14, 3.36, 38.5], [-0.06, 4.29, 37.56], [1.85, 2.43, 37.56], [1.9, 4.37, 37.43], [-0.11, 2.35, 37.43], [-0.17, 0.42, 37.3], [-2.07, 2.28, 37.3], [-1.12, 5.38, 36.35], [-0.19, 2.3, 35.41], [1.98, 4.43, 35.41], [-2.13, 2.35, 35.28], [-0.11, 0.34, 35.28], [-0.04, 6.44, 35.15], [-2.21, 4.31, 35.15], [0.89, 3.36, 34.2], [-0.06, 0.26, 33.26], [-2.18, 2.43, 33.26], [-2.13, 4.37, 33.13], [-0.11, 6.38, 33.13], [-0.17, 4.45, 33.0], [1.96, 2.28, 33.0], [-1.12, 1.34, 32.04], [-0.2, 6.32, 31.17], [-2.06, 4.44, 31.17], [1.89, 2.36, 30.99], [-0.11, 4.37, 30.99], [-0.08, 2.43, 30.8], [1.82, 4.32, 30.83], [-3.05, 3.27, 30.04], [-0.03, 4.31, 28.96], [1.84, 2.4, 29.01], [1.95, 4.37, 28.77], [-0.15, 2.37, 28.81], [-0.13, 0.43, 28.97], [-2.11, 2.29, 28.68], [-1.33, 5.15, 27.86], [-3.83, 3.4, 27.44], [2.56, 3.95, 26.93], [-2.46, 4.28, 26.7]], "largest_force_eV_per_A": 0.042}, "notes_on_the_results": {"warnings": ["Alone, the slab of CoCr₂O₄ has states deep in its gap, as a face that isn't fully reconstructed does. Its bare levels, the dipole and the work may therefore be far from a real surface's, and so may the line-up where the crystals hardly bond.", "The joined cell has rearranged, moving an atom of O in CoCr₂O₄ by 2.1 Å, and another search could end elsewhere.", "Alone, the slab of CoCr₂O₄ has rearranged, moving an atom of O by 1.6 Å. Its bare levels are that slab's, and the work is measured against it."]}, "run_times": ["structure search with the learned potential PET-MAD and D3 (99 atoms): 204 s on 16 vCPUs (AMD EPYC).", "r²SCAN+rVV10 potentials and edges of a bulk crystal in our DFT code, 2 runs (6 to 14 atoms): 5 to 11 s each on 16 vCPUs (AMD EPYC).", "HSE06 band edges of a bulk crystal in our DFT code (6 atoms): 30 s on 16 vCPUs (Intel Xeon).", "HSE06 band edges of a bulk crystal in our DFT code (14 atoms): 33 s on 16 vCPUs (AMD EPYC).", "r²SCAN+rVV10 relaxation of a slab in our DFT code, 7 runs (36 to 99 atoms): 54 to 3,687 s each on 16 vCPUs (AMD EPYC, Intel Xeon).", "r²SCAN+rVV10 single point of a slab in our DFT code, 5 runs (36 to 99 atoms): 32 to 495 s each on 16 vCPUs (Intel Xeon)."]}